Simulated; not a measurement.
{"subject": "Diffusion of Ta's own atoms along the Σ7 (321)[-111] symmetric tilt boundary of Ta (bcc)", "series": ["Solutes and the host's own atoms diffusing along the Σ7 (321)[-111] symmetric tilt boundary of Ta (bcc), in which the moving element changes", "Diffusion of the host's own atoms along grain boundaries of Ta (bcc), in which the boundary changes", "Diffusion of the host's own atoms along the Σ7 (321)[-111] symmetric tilt boundary of metals, in which the host changes"], "method": "Plane-wave PAW r²SCAN, at a cutoff of 330 eV, with no spin–orbit coupling, zero-point energy, tunnelling or entropy. The periodic cell has 112 sites and one defect, 8.6 Å from its images. Its size is fixed, as are the atoms at its second boundary, 12.5 Å away. The perfect crystal's cell has 128 sites, and meshes that are about as dense. A learned potential proposed the defect's forms and the hops between them, some of several atoms at once, within about 4.5 Å of the boundary. An optimiser of ours then relaxed on r²SCAN's forces the forms that might be lowest, and the forms and saddles of the lowest routes, aiming at 0.03 eV/Å, on 5 k-points and with a Gaussian smearing of 0.25 eV. Those runs had no spin. Hops in which atoms pass from site to site in a ring round the cell were left out. Each relaxed hop was traced from end to end, in steps that move no atom by more than about 1 Å, so a short one may have no points but its ends and its top. No frequencies were calculated. Each energy is a single point on 29 k-points, with a search for lower electronic states, extrapolated from a smearing of 0.15 eV. There the program solves a few k-points and interpolates to the rest, and the search's trials take a coarser mesh. The other methods are such single points on r²SCAN's deciding structures, on 29 k-points, scaled to their own volume of Ta: PBEsol (300 eV, lengths × 0.9924) and RPBE (300 eV, lengths × 1.0104). Lengths, charges and moments are r²SCAN's. A route is a chain of hops that carries the defect on without end, at least partly along the named direction, and its migration barrier is its highest point over that defect's lowest form. An activation energy adds the cost of forming that defect, with the host's atoms taken from or given to the perfect crystal.", "known_errors": "In random cases without a gap, a second search, twice as hard and on another potential, changed the easiest direction's value by 0.03 eV on average (2% of the mean value), and by over 0.1 eV in 4 of 32, and the other direction's by 0.02 eV on average (1% of the mean value), and by over 0.1 eV in 3 of 32. In tests, mostly of metals' grain boundaries, a new search in a cell of about twice the area changed the easiest direction's value by 0.15 eV on average (8% of the mean value), and by over 0.1 eV in 7 of 12, and the other direction's by 0.13 eV on average (6% of the mean value), and by over 0.1 eV in 3 of 11. One ordered boundary or interface at 0 K isn't a real one, which is more disordered and has many routes.", "lab_check": "This sort missed its lab check, of activation energies in metals. Differences between guests in one metal were off by 0.41 eV, or 148% of their measured size. Differences between metals' self-diffusion were off by 0.50 eV, or 54% of their measured size. Most guests' measurements are of the triple product, which includes segregation, and were compared with the route's top over the guest in the perfect crystal. The median of three of our higher-energy boundaries stood for a polycrystal. Each was taken in its easiest direction, though a real polycrystal needs the harder ones too.", "clean_boundary": {"method": "r²SCAN", "crystal": "bcc", "sigma": 7, "disorientation_deg": 38.21, "energy_J_m2": 1.229, "excess_volume_A": 0.09, "work_of_separation_J_m2": 4.46, "roomiest_hole_radius_A": 2.05, "roomiest_hole_radius_in_the_bulk_A": 1.85, "repeat_in_coincidence_cells": 1, "found_by": "A search of 2,193 trials on interatomic potentials, ranked by the learned PET-MAD, varied the grains' slide, the boundary's number of atoms and its repeat, at the crystal's composition. r²SCAN relaxed the lowest candidates, and this is the lowest of those that ended soundly, or the simplest that ties with it."}, "doubts": ["Some of these results are doubtful; see the notes after them."], "in_the_perfect_crystal": [{"defect": "the Ta vacancy", "searched": {"PET-MAD": {"starts": 5, "forms": 1, "paths": 2}, "r²SCAN": {"forms": 1, "paths": 1}}, "forms": [{"form": "A", "emptiest_Ta_site_before_it_was_emptied": {"neighbours_A": {"Ta": [2.86, 2.86, 2.86, 2.86, 2.86, 2.86, 2.86, 2.86, 3.3, 3.3, 3.3, 3.3, 3.3, 3.3]}, "next_atom_beyond_those_A": 4.67, "Voronoi_volume_A3": 18.0}, "nearest_atom_to_that_site_now_A": 2.7, "over_the_lowest_form_eV": {"r²SCAN": 0.0}}], "formation_energy_eV": {"r²SCAN": 3.07, "PBEsol": 3.09, "RPBE": 2.85}, "main_hops": [{"hop": 1, "between_forms": ["A", "A"], "atoms_that_move_A": [["Ta", 2.53]], "Ta_at_the_top": {"neighbours_A": {"Ta": [2.79, 2.79, 2.79, 2.8, 2.8, 2.8]}, "next_atom_beyond_those_A": 3.43, "Voronoi_volume_A3": 21.2, "Bader_charge_e": -0.01}, "top_over_its_two_ends_eV": {"r²SCAN": [0.82, 0.82]}, "top_over_the_lowest_form_eV": {"r²SCAN": 0.82}}], "lowest_route_in_any_direction": {"hops_in_a_repeat": 1, "repeat_A": 2.86, "highest_hop": 1, "migration_barrier_eV": {"r²SCAN": 0.82, "PBEsol": 0.75, "RPBE": 0.73}}}, {"defect": "the Ta interstitial", "searched": {"PET-MAD": {"starts": 35, "forms": 2, "paths": 24}, "r²SCAN": {"forms": 2, "paths": 1}}, "forms": [{"form": "A", "Ta_atom_farthest_off_a_site": {"neighbours_A": {"Ta": [2.44, 2.44, 2.8, 2.8, 2.8, 2.8, 2.81, 2.81]}, "next_atom_beyond_those_A": 3.61, "Voronoi_volume_A3": 16.5, "from_the_nearest_Ta_site_A": 1.41, "Bader_charge_e": -0.47}, "host_atoms_well_off_their_sites": 3, "over_the_lowest_form_eV": {"r²SCAN": 0.0}}, {"form": "B", "Ta_atom_farthest_off_a_site": {"neighbours_A": {"Ta": [2.35, 2.5, 2.5, 2.76, 2.76, 3.06, 3.07, 3.07, 3.08]}, "next_atom_beyond_those_A": 3.43, "Voronoi_volume_A3": 16.3, "from_the_nearest_Ta_site_A": 1.18, "Bader_charge_e": -0.51}, "host_atoms_well_off_their_sites": 2, "over_the_lowest_form_eV": {"r²SCAN": 0.72}}], "formation_energy_eV": {"r²SCAN": 4.92, "PBEsol": 5.14, "RPBE": 4.86}, "main_hops": [{"hop": 1, "between_forms": ["A", "A"], "atoms_that_move_A": [["Ta", 0.84], ["Ta", 0.83], ["Ta", 0.83]], "Ta_at_the_top": {"neighbours_A": {"Ta": [2.44, 2.45, 2.75, 2.76, 2.76, 2.91, 2.92, 2.92]}, "next_atom_beyond_those_A": 3.31, "Voronoi_volume_A3": 16.5, "Bader_charge_e": -0.41}, "top": "Its higher end, as no barrier was found between the two.", "top_over_its_two_ends_eV": {"r²SCAN": [0.0, 0.0]}, "top_over_the_lowest_form_eV": {"r²SCAN": 0.0}}], "lowest_route_in_any_direction": {"hops_in_a_repeat": 1, "repeat_A": 5.72, "highest_hop": 1, "migration_barrier_eV": {"r²SCAN": 0.0, "PBEsol": 0.0, "RPBE": 0.0}}}], "at_the_boundary": [{"defect": "the Ta vacancy", "searched": {"PET-MAD": {"starts": 42, "forms": 11, "paths": 58}, "r²SCAN": {"forms": 8, "paths": 8, "further_tops_looked_at": 7}}, "forms": [{"form": "A", "emptiest_Ta_site_before_it_was_emptied": {"height_A": 0.26, "neighbours_A": {"Ta": [2.64, 2.74, 2.75, 2.79, 2.86, 2.86, 2.87, 2.92, 3.09, 3.13, 3.16, 3.42]}, "next_atom_beyond_those_A": 3.87, "Voronoi_volume_A3": 17.3}, "nearest_atom_to_that_site_now_A": 2.19, "over_the_lowest_form_eV": {"r²SCAN": 0.0}}, {"form": "B", "emptiest_Ta_site_before_it_was_emptied": {"height_A": 2.7, "neighbours_A": {"Ta": [2.64, 2.74, 2.83, 2.86, 2.86, 2.89, 2.93, 3.16, 3.16, 3.17, 3.26, 3.27]}, "next_atom_beyond_those_A": 3.57, "Voronoi_volume_A3": 18.0}, "nearest_atom_to_that_site_now_A": 1.85, "over_the_lowest_form_eV": {"r²SCAN": 0.29}}, {"form": "C", "emptiest_Ta_site_before_it_was_emptied": {"height_A": 2.14, "neighbours_A": {"Ta": [2.67, 2.74, 2.8, 2.83, 2.86, 2.86, 2.87, 2.9, 3.04, 3.21, 3.22]}, "next_atom_beyond_those_A": 3.41, "Voronoi_volume_A3": 17.5}, "nearest_atom_to_that_site_now_A": 2.13, "over_the_lowest_form_eV": {"r²SCAN": 0.35}}, {"form": "D", "emptiest_Ta_site_before_it_was_emptied": {"height_A": 1.07, "neighbours_A": {"Ta": [2.79, 2.81, 2.82, 2.83, 2.83, 2.83, 2.86, 2.86]}, "next_atom_beyond_those_A": 3.2, "Voronoi_volume_A3": 18.0}, "nearest_atom_to_that_site_now_A": 1.81, "host_atoms_well_off_their_sites": 2, "over_the_lowest_form_eV": {"r²SCAN": 0.69}}, {"form": "E", "emptiest_Ta_site_before_it_was_emptied": {"height_A": 1.07, "neighbours_A": {"Ta": [2.79, 2.81, 2.82, 2.83, 2.83, 2.83, 2.86, 2.86]}, "next_atom_beyond_those_A": 3.2, "Voronoi_volume_A3": 18.0}, "nearest_atom_to_that_site_now_A": 2.12, "over_the_lowest_form_eV": {"r²SCAN": 0.79}}, {"form": "F", "emptiest_Ta_site_before_it_was_emptied": {"height_A": 1.07, "neighbours_A": {"Ta": [2.79, 2.81, 2.82, 2.83, 2.83, 2.83, 2.86, 2.86]}, "next_atom_beyond_those_A": 3.2, "Voronoi_volume_A3": 18.0}, "nearest_atom_to_that_site_now_A": 2.51, "over_the_lowest_form_eV": {"r²SCAN": 0.82}}, {"form": "G", "emptiest_Ta_site_before_it_was_emptied": {"height_A": 1.72, "neighbours_A": {"Ta": [2.73, 2.83, 2.86, 2.86, 2.92, 2.93, 2.93, 2.95, 3.09, 3.19, 3.22, 3.29]}, "next_atom_beyond_those_A": 3.57, "Voronoi_volume_A3": 18.2}, "nearest_atom_to_that_site_now_A": 2.42, "over_the_lowest_form_eV": {"r²SCAN": 1.16}}, {"form": "H", "emptiest_Ta_site_before_it_was_emptied": {"height_A": 3.7, "neighbours_A": {"Ta": [2.8, 2.83, 2.84, 2.86, 2.86, 2.87, 2.9, 2.9, 3.21, 3.23, 3.26, 3.29, 3.36, 3.39]}, "next_atom_beyond_those_A": 4.46, "Voronoi_volume_A3": 17.9}, "nearest_atom_to_that_site_now_A": 1.78, "host_atoms_well_off_their_sites": 1, "over_the_lowest_form_eV": {"r²SCAN": 1.5}}], "formation_energy_eV": {"r²SCAN": 1.5, "PBEsol": 1.39, "RPBE": 1.38}, "main_hops": [{"hop": 1, "between_forms": ["E", "D"], "atoms_that_move_A": [["Ta", 0.79]], "Ta_at_the_top": {"height_A": 0.2, "neighbours_A": {"Ta": [2.8, 2.88, 2.88, 3.03, 3.08, 3.15, 3.18, 3.25, 3.36, 3.36, 3.47, 3.54]}, "next_atom_beyond_those_A": 3.56, "Voronoi_volume_A3": 21.8, "Bader_charge_e": 0.27}, "top_over_its_two_ends_eV": {"r²SCAN": [0.02, 0.12]}, "top_over_the_lowest_form_eV": {"r²SCAN": 0.81}}, {"hop": 2, "between_forms": ["E", "A"], "atoms_that_move_A": [["Ta", 1.98]], "Ta_at_the_top": {"height_A": 0.27, "neighbours_A": {"Ta": [2.6, 2.7, 2.73, 2.83, 2.91, 2.93, 3.21, 3.25]}, "next_atom_beyond_those_A": 3.36, "Voronoi_volume_A3": 20.2, "Bader_charge_e": 0.07}, "top_over_its_two_ends_eV": {"r²SCAN": [0.15, 0.93]}, "top_over_the_lowest_form_eV": {"r²SCAN": 0.93}}, {"hop": 3, "between_forms": ["D", "D"], "atoms_that_move_A": [["Ta", 1.91], ["Ta", 0.95], ["Ta", 0.87], ["Ta", 0.85], ["Ta", 0.84]], "Ta_at_the_top": {"height_A": 1.01, "neighbours_A": {"Ta": [2.76, 2.77, 2.81, 2.93, 2.96, 2.98, 3.08, 3.11, 3.12, 3.3, 3.44]}, "next_atom_beyond_those_A": 3.56, "Voronoi_volume_A3": 20.1, "Bader_charge_e": 0.0}, "top_over_its_two_ends_eV": {"r²SCAN": [0.24, 0.24]}, "top_over_the_lowest_form_eV": {"r²SCAN": 0.93}}, {"hop": 4, "between_forms": ["A", "D"], "atoms_that_move_A": [["Ta", 2.03], ["Ta", 1.84], ["Ta", 1.0]], "Ta_at_the_top": {"height_A": 0.66, "neighbours_A": {"Ta": [2.74, 2.76, 2.84, 2.91, 2.96, 2.98, 3.02, 3.25, 3.31]}, "next_atom_beyond_those_A": 3.49, "Voronoi_volume_A3": 20.6, "Bader_charge_e": 0.07}, "top_over_its_two_ends_eV": {"r²SCAN": [1.23, 0.54]}, "top_over_the_lowest_form_eV": {"r²SCAN": 1.23}}], "lowest_route_along_[-111]": {"hops_in_a_repeat": 1, "repeat_A": {"[-111]": 2.86, "[1-45]": 0.0}, "highest_hop": 3, "migration_barrier_eV": {"r²SCAN": 0.93, "PBEsol": 1.0, "RPBE": 0.83}}, "lowest_route_along_[1-45]": {"hops_in_a_repeat": 3, "repeat_A": {"[-111]": 0.95, "[1-45]": 7.14}, "highest_hop": 4, "migration_barrier_eV": {"r²SCAN": 1.23, "PBEsol": 1.19, "RPBE": 1.1}}}, {"defect": "the Ta interstitial", "searched": {"PET-MAD": {"starts": 160, "forms": 9, "paths": 111}, "r²SCAN": {"forms": 6, "paths": 6, "further_tops_looked_at": 7}}, "forms": [{"form": "A", "Ta_atom_farthest_off_a_site": {"height_A": 0.97, "neighbours_A": {"Ta": [2.45, 2.49, 2.72, 2.83, 2.87, 2.87, 2.9, 2.97, 3.02]}, "next_atom_beyond_those_A": 3.49, "Voronoi_volume_A3": 17.1, "from_the_nearest_Ta_site_A": 1.66, "Bader_charge_e": -0.44}, "host_atoms_well_off_their_sites": 2, "over_the_lowest_form_eV": {"r²SCAN": 0.0}}, {"form": "B", "Ta_atom_farthest_off_a_site": {"height_A": 0.97, "neighbours_A": {"Ta": [2.45, 2.5, 2.7, 2.84, 2.85, 2.87, 2.91, 2.96, 3.02]}, "next_atom_beyond_those_A": 3.49, "Voronoi_volume_A3": 17.0, "from_the_nearest_Ta_site_A": 1.65, "Bader_charge_e": -0.43}, "host_atoms_well_off_their_sites": 6, "over_the_lowest_form_eV": {"r²SCAN": 0.03}}, {"form": "C", "Ta_atom_farthest_off_a_site": {"height_A": 0.93, "neighbours_A": {"Ta": [2.43, 2.61, 2.63, 2.66, 2.78, 2.79, 2.97]}, "next_atom_beyond_those_A": 3.21, "Voronoi_volume_A3": 16.9, "from_the_nearest_Ta_site_A": 1.5, "Bader_charge_e": -0.46}, "host_atoms_well_off_their_sites": 2, "over_the_lowest_form_eV": {"r²SCAN": 0.2}}, {"form": "D", "Ta_atom_farthest_off_a_site": {"height_A": 1.25, "neighbours_A": {"Ta": [2.61, 2.64, 2.67, 2.82, 2.82, 2.83, 2.97, 3.06, 3.06, 3.06, 3.17]}, "next_atom_beyond_those_A": 3.5, "Voronoi_volume_A3": 17.1, "from_the_nearest_Ta_site_A": 1.69, "Bader_charge_e": -0.18}, "host_atoms_well_off_their_sites": 4, "over_the_lowest_form_eV": {"r²SCAN": 1.82}}, {"form": "E", "Ta_atom_farthest_off_a_site": {"height_A": 0.88, "neighbours_A": {"Ta": [2.38, 2.39]}, "next_atom_beyond_those_A": 2.75, "Voronoi_volume_A3": 16.7, "from_the_nearest_Ta_site_A": 1.38, "Bader_charge_e": -0.21}, "host_atoms_well_off_their_sites": 3, "over_the_lowest_form_eV": {"r²SCAN": 3.35}}], "formation_energy_eV": {"r²SCAN": 1.55, "PBEsol": 1.61, "RPBE": 1.52}, "main_hops": [{"hop": 1, "between_forms": ["A", "A"], "atoms_that_move_A": [["Ta", 2.86]], "Ta_at_the_top": {"height_A": 0.93, "neighbours_A": {"Ta": [2.48, 2.52, 2.67, 2.71, 2.72, 2.73, 2.96]}, "next_atom_beyond_those_A": 3.13, "Voronoi_volume_A3": 17.0, "Bader_charge_e": -0.51}, "top_over_its_two_ends_eV": {"r²SCAN": [0.54, 0.54]}, "top_over_the_lowest_form_eV": {"r²SCAN": 0.54}}, {"hop": 2, "between_forms": ["A", "A"], "atoms_that_move_A": [["Ta", 2.8], ["Ta", 2.64], ["Ta", 2.62], ["Ta", 1.7], ["Ta", 1.7]], "Ta_at_the_top": {"height_A": 2.19, "neighbours_A": {"Ta": [2.63, 2.66, 2.7, 2.71, 2.85, 2.87, 2.94, 2.96, 3.09, 3.17]}, "next_atom_beyond_those_A": 3.32, "Voronoi_volume_A3": 17.3, "Bader_charge_e": -0.21}, "top_over_its_two_ends_eV": {"r²SCAN": [1.3, 1.3]}, "top_over_the_lowest_form_eV": {"r²SCAN": 1.3}}], "lowest_route_along_[-111]": {"hops_in_a_repeat": 1, "repeat_A": {"[-111]": 2.86, "[1-45]": 0.0}, "highest_hop": 1, "migration_barrier_eV": {"r²SCAN": 0.54, "PBEsol": 0.51, "RPBE": 0.5}}, "lowest_route_along_[1-45]": {"hops_in_a_repeat": 1, "repeat_A": {"[-111]": 0.95, "[1-45]": 7.14}, "highest_hop": 2, "migration_barrier_eV": {"r²SCAN": 1.3, "PBEsol": 1.14, "RPBE": 1.16}}}], "result": {"in the perfect crystal": {"carried_in_r²SCAN_by": "the Ta vacancy", "activation_energy_eV": {"r²SCAN": 3.89, "PBEsol": 3.84, "RPBE": 3.58}}, "along [-111]": {"carried_in_r²SCAN_by": "the Ta interstitial", "activation_energy_eV": {"r²SCAN": 2.09, "PBEsol": 2.12, "RPBE": 2.02}}, "along [1-45]": {"carried_in_r²SCAN_by": "the Ta vacancy", "activation_energy_eV": {"r²SCAN": 2.73, "PBEsol": 2.58, "RPBE": 2.48}}, "easiest_direction_less_the_perfect_crystal_eV": {"r²SCAN": -1.8, "PBEsol": -1.72, "RPBE": -1.55}, "agreement": "The methods agree on the sign. In r²SCAN, PBEsol and RPBE the activation energy is lower along the boundary. They span 0.25 eV, or 14% of the largest.", "log10_rates": {"about": "The common logarithm of (kT/h) exp(−E/kT), per second, with that activation energy as E. The prefactor is assumed, and entropies and correlation are left out, so it may be off by a few powers of ten.", "at_100_C": {"easiest direction": {"r²SCAN": -15.3, "PBEsol": -15.7, "RPBE": -14.4, "spread": 1.3}, "perfect crystal": {"r²SCAN": -39.6, "PBEsol": -39.0, "RPBE": -35.5, "spread": 4.1}}, "at_400_C": {"easiest direction": {"r²SCAN": -2.5, "PBEsol": -2.7, "RPBE": -2.0, "spread": 0.7}, "perfect crystal": {"r²SCAN": -16.0, "PBEsol": -15.6, "RPBE": -13.7, "spread": 2.3}}}}, "structures": {"of": "the Ta interstitial, at the boundary, relaxed in r²SCAN", "cell_A": [[6.6781, -7.1392, 0.0], [4.7701, 7.1392, 0.0], [0.0, 0.0, 24.9164]], "boundary_at_z_A": 12.46, "symbols": "Ta Ta Ta Ta Ta Ta Ta Ta Ta Ta Ta Ta Ta Ta Ta Ta Ta Ta Ta Ta Ta Ta Ta Ta Ta Ta Ta Ta Ta Ta Ta Ta Ta Ta Ta Ta Ta Ta Ta Ta Ta Ta Ta Ta Ta Ta Ta Ta Ta Ta Ta Ta Ta Ta Ta Ta Ta Ta Ta Ta Ta Ta Ta Ta Ta Ta Ta Ta Ta Ta Ta Ta Ta Ta Ta Ta Ta Ta Ta Ta Ta Ta Ta Ta Ta Ta Ta Ta Ta Ta Ta Ta Ta Ta Ta Ta Ta Ta Ta Ta Ta Ta Ta Ta Ta Ta Ta Ta Ta Ta Ta Ta Ta", "lowest_form_A": [[-0.51, 6.14, 0.26], [2.26, 1.54, 0.47], [1.09, 3.95, 1.72], [1.59, 3.8, 23.85], [2.35, 6.14, 0.26], [5.12, 1.54, 0.47], [3.96, 3.95, 1.72], [4.46, 3.8, 23.85], [5.21, 6.14, 0.26], [7.98, 1.54, 0.47], [6.82, 3.95, 1.72], [7.32, 3.8, 23.85], [8.07, 6.14, 0.26], [10.85, 1.54, 0.47], [9.68, 3.95, 1.72], [10.18, 3.8, 23.85], [0.38, 6.63, 2.68], [0.26, 2.0, 3.39], [2.21, 4.51, 4.29], [1.27, 7.11, 5.21], [1.24, 2.55, 6.04], [0.31, 5.06, 7.03], [0.28, 0.54, 7.69], [1.37, 5.57, 9.94], [-0.12, -1.14, 11.49], [0.32, 3.42, 11.42], [2.34, 1.01, 12.69], [-0.37, 5.65, 13.0], [0.85, 3.2, 14.26], [1.64, 0.6, 15.29], [1.65, 5.13, 16.02], [-0.28, 2.63, 16.91], [0.71, 0.06, 17.82], [0.7, 4.6, 18.63], [1.61, 2.09, 19.58], [1.69, 6.71, 20.33], [-0.28, 4.11, 21.25], [0.59, 1.65, 22.38], [0.8, 6.29, 22.8], [3.25, 6.64, 2.66], [3.14, 1.98, 3.39], [5.1, 4.5, 4.3], [4.14, 7.13, 5.16], [4.12, 2.5, 6.04], [3.14, 5.03, 6.8], [3.14, 0.45, 7.77], [5.13, 2.97, 8.66], [4.1, 5.48, 9.16], [3.95, 0.93, 10.29], [3.17, 3.42, 11.41], [5.24, 1.07, 12.68], [2.45, 5.55, 13.28], [3.7, 3.13, 14.25], [4.47, 0.51, 15.17], [4.5, 5.09, 16.16], [2.6, 2.6, 16.92], [3.58, 0.05, 17.78], [3.57, 4.6, 18.67], [4.49, 2.08, 19.58], [4.56, 6.72, 20.35], [2.58, 4.1, 21.26], [3.45, 1.64, 22.39], [3.66, 6.29, 22.8], [6.12, 6.64, 2.66], [5.99, 1.99, 3.39], [7.95, 4.51, 4.35], [7.01, 7.1, 5.19], [6.98, 2.52, 6.07], [6.08, 5.05, 6.95], [5.99, 0.45, 7.81], [7.96, 3.06, 8.73], [7.08, 5.55, 9.75], [6.84, 0.92, 10.31], [6.05, 3.46, 11.41], [8.18, 0.98, 12.68], [5.5, 5.57, 13.79], [6.61, 3.08, 14.24], [7.3, 0.49, 15.16], [7.42, 5.14, 16.0], [5.48, 2.57, 16.93], [6.42, 0.05, 17.76], [6.46, 4.59, 18.65], [7.34, 2.09, 19.57], [7.43, 6.71, 20.34], [5.45, 4.1, 21.25], [6.31, 1.64, 22.39], [6.52, 6.29, 22.8], [8.97, 6.62, 2.67], [8.84, 2.0, 3.4], [10.8, 4.52, 4.34], [9.86, 7.09, 5.22], [9.82, 2.56, 6.07], [8.93, 5.05, 7.04], [8.84, 0.48, 7.76], [10.8, 3.09, 8.74], [9.93, 5.56, 9.93], [9.74, 0.9, 10.27], [8.88, 3.4, 11.39], [10.99, 1.18, 12.85], [8.24, 5.63, 13.04], [9.42, 3.23, 14.2], [10.17, 0.52, 15.27], [10.26, 5.15, 15.95], [8.32, 2.6, 16.88], [9.28, 0.06, 17.79], [9.3, 4.61, 18.6], [10.2, 2.1, 19.57], [10.28, 6.7, 20.33], [8.31, 4.1, 21.24], [9.17, 1.65, 22.38], [9.39, 6.28, 22.8], [2.23, 3.07, 8.7], [1.14, 1.03, 10.21]], "top_of_the_easiest_route_A": [[-0.51, 6.14, 0.26], [2.26, 1.54, 0.47], [1.09, 3.95, 1.72], [1.59, 3.8, 23.85], [2.35, 6.14, 0.26], [5.12, 1.54, 0.47], [3.96, 3.95, 1.72], [4.46, 3.8, 23.85], [5.21, 6.14, 0.26], [7.98, 1.54, 0.47], [6.82, 3.95, 1.72], [7.32, 3.8, 23.85], [8.07, 6.14, 0.26], [10.85, 1.54, 0.47], [9.68, 3.95, 1.72], [10.18, 3.8, 23.85], [0.37, 6.62, 2.68], [0.25, 1.99, 3.38], [2.2, 4.51, 4.3], [1.25, 7.1, 5.2], [1.22, 2.53, 6.04], [0.28, 5.05, 6.99], [0.27, 0.54, 7.7], [1.33, 5.52, 9.69], [-1.18, -1.11, 11.53], [0.32, 3.41, 11.38], [2.41, 1.04, 12.72], [-0.33, 5.63, 13.03], [0.85, 3.15, 14.28], [1.66, 0.52, 15.24], [1.67, 5.11, 16.16], [-0.24, 2.62, 16.92], [0.75, 0.05, 17.8], [0.72, 4.6, 18.67], [1.65, 2.08, 19.59], [1.71, 6.72, 20.35], [-0.27, 4.11, 21.26], [0.6, 1.65, 22.39], [0.8, 6.29, 22.8], [3.24, 6.64, 2.66], [3.12, 1.98, 3.39], [5.08, 4.5, 4.31], [4.12, 7.11, 5.17], [4.1, 2.49, 6.04], [3.12, 5.01, 6.84], [3.1, 0.43, 7.79], [5.08, 2.94, 8.68], [4.25, 5.45, 9.21], [3.93, 0.88, 10.3], [3.16, 3.34, 11.4], [5.3, 1.04, 12.68], [2.46, 5.54, 13.73], [3.78, 3.12, 14.25], [4.5, 0.52, 15.18], [4.59, 5.13, 16.04], [2.65, 2.58, 16.93], [3.6, 0.04, 17.77], [3.61, 4.59, 18.65], [4.51, 2.09, 19.57], [4.58, 6.71, 20.35], [2.6, 4.1, 21.26], [3.46, 1.64, 22.39], [3.67, 6.29, 22.8], [6.11, 6.63, 2.66], [5.98, 1.98, 3.39], [7.93, 4.5, 4.35], [6.99, 7.09, 5.2], [6.95, 2.52, 6.07], [6.05, 5.03, 6.97], [5.95, 0.43, 7.82], [7.92, 3.09, 8.75], [7.02, 5.54, 9.87], [6.86, 0.9, 10.29], [5.98, 3.44, 11.4], [8.19, 0.93, 12.69], [5.56, 5.62, 13.38], [6.62, 3.14, 14.21], [7.34, 0.53, 15.21], [7.45, 5.14, 15.95], [5.51, 2.6, 16.9], [6.44, 0.06, 17.77], [6.47, 4.6, 18.62], [7.36, 2.1, 19.57], [7.44, 6.7, 20.34], [5.46, 4.1, 21.25], [6.32, 1.65, 22.38], [6.53, 6.29, 22.8], [8.96, 6.62, 2.67], [8.83, 2.0, 3.39], [10.78, 4.51, 4.33], [9.84, 7.09, 5.22], [9.8, 2.55, 6.06], [8.89, 5.04, 7.02], [8.81, 0.45, 7.72], [10.81, 3.13, 8.7], [9.91, 5.54, 9.94], [9.7, 1.1, 10.15], [8.87, 3.41, 11.44], [11.02, 1.16, 12.8], [8.33, 5.64, 13.03], [9.43, 3.18, 14.22], [10.24, 0.56, 15.3], [10.29, 5.14, 15.95], [8.35, 2.63, 16.89], [9.32, 0.07, 17.82], [9.32, 4.61, 18.61], [10.22, 2.1, 19.58], [10.3, 6.71, 20.33], [8.32, 4.11, 21.25], [9.18, 1.65, 22.38], [9.39, 6.29, 22.8], [2.21, 3.02, 8.69], [1.05, 0.89, 10.32]]}, "notes_on_the_results": {"doubts": ["For the Ta vacancy, at the boundary: at its highest point along [1-45] the two sides have sheared by 0.4 Å, which one defect couldn't do to a wide boundary, so that barrier may depend on the cell's width.", "For the Ta interstitial, at the boundary: the host can rebuild around it into a structure that is 0.13 eV lower in r²SCAN, at the relaxations' settings. That was set aside, so its forms here are only metastable, and a route through rebuilt ones might have a lower top.", "For the Ta interstitial, at the boundary: its highest hop along [1-45] moves 5 atoms at once, by 11.5 Å in all, in a cell only 8.6 Å wide, so its barrier may depend on that width."]}, "run_times": ["search for forms and paths on the learned potential PET-MAD, 3 runs (111 to 113 atoms): 22 to 1,290 s each on 16 vCPUs (AMD EPYC, AMD EPYC 9755).", "r²SCAN relaxations of forms, paths and saddles in the DFT code, 40 runs (111 to 129 atoms): 274 to 7,146 s each on 8 vCPUs (AMD EPYC, Intel Xeon).", "search for forms and paths on the learned potential PET-MAD, 19 runs (111 to 129 atoms): 1 to 897 s each on 8 vCPUs (AMD EPYC, AMD EPYC 9755, Intel Xeon).", "r²SCAN single point, with a search for lower electronic states, in the DFT code, 20 runs (111 to 113 atoms): 2,175 to 8,077 s each on 8 vCPUs (AMD EPYC, AMD EPYC 9755, Intel Xeon).", "PBEsol stresses of the perfect crystal, for its lattice, in the DFT code (1 atoms): 38 s on 16 vCPUs (Intel Xeon).", "PBEsol single point, with a search for lower electronic states, in the DFT code, 8 runs (111 to 113 atoms): 853 to 1,916 s each on 8 vCPUs (AMD EPYC 9755, Intel Xeon).", "RPBE stresses of the perfect crystal, for its lattice, in the DFT code (1 atoms): 9 s on 16 vCPUs (Intel Xeon).", "RPBE single point, with a search for lower electronic states, in the DFT code, 8 runs (111 to 113 atoms): 739 to 1,991 s each on 8 vCPUs (AMD EPYC, AMD EPYC 9755, Intel Xeon).", "r²SCAN relaxations of forms, paths and saddles in the DFT code, 3 runs (113 atoms): 12 to 77 s each on one H100.", "force constants on the learned potential PET-MAD, from which DFT's optimiser starts (113 atoms): 39 s on 8 vCPUs (AMD EPYC 9755).", "r²SCAN single point, with a search for lower electronic states, in the DFT code, 5 runs (127 to 129 atoms): 503 to 2,206 s each on 16 vCPUs (Intel Xeon).", "PBEsol single point, with a search for lower electronic states, in the DFT code, 4 runs (127 to 129 atoms): 16 to 24 s each on one H100.", "RPBE single point, with a search for lower electronic states, in the DFT code, 4 runs (127 to 129 atoms): 19 to 28 s each on one H100."]}